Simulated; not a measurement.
{"property": "binding of a point defect to a dislocation", "host": "Rh", "host_structure": "fcc", "dislocation": "1/2⟨110⟩ edge dislocation", "burgers_vector": "1/2⟨110⟩, 2.67 Å long", "line": "⟨112⟩", "glide_plane": "{111}", "defect": "interstitial He", "series": ["Interstitials at the 1/2⟨110⟩ edge dislocation in Rh, by defect", "Interstitial He at the dislocations of Rh, by dislocation", "Interstitial He at the 1/2⟨110⟩ edge dislocation in fcc elements, by host"], "definition": "The defect's energy in the perfect crystal less that at its best place found at the core, each over the same cell without it, so that a positive value means attraction. The defect is defined by the atoms added and removed, and may take any shape.", "cell": "A periodic cell of 744 atoms, 9.3 Å long along the line, has two straight dislocations of opposite sign. Each lies 24 Å from the nearest other, and the cell was strained to cancel its mean normal stresses across the line, which leaves shear stresses of up to 1.4 GPa. Like dislocations repeat every 42 Å on a glide plane, which makes a split or spread core narrower than a lone one. One dislocation takes the defect.", "method": "Plane-wave PAW DFT in our DFT code, at 0 K, with no vibrations or spin–orbit coupling. Every run has a cutoff of 330 eV (the middle of its fade, and below the program's default for many elements), with our DFT code's larger frozen core for Rh, and Gaussian smearing of 0.25 eV. PBEsol relaxed the structures, at its own lattice. The values in r²SCAN and RPBE are single points on those, scaled to each one's own volume. Each supercell's energy follows our DFT code's search for lower electronic states, magnetic ones included. The reference is a perfect supercell of 288 atoms with the same length along the line. Forces are under 0.02 eV/Å, with the atoms over 11 Å across the line from the defect held, on a 1×1×2 k-mesh that is shifted by a quarter step. Half-shifted meshes of 2×2×7 and 3×3×7 in the two cells, run from the same moments with no new search, change PBEsol's binding by +0.04 eV, which is added to each method's value. They also decide between places within 0.08 eV.", "search": "At the core the learned potential PET-MAD made 72 relaxations, from unlike hollows and other places and from random leaps. DFT relaxed 2 structures: the lowest of those. The perfect crystal was searched likewise, with 4 in DFT.", "known_errors": "This kind of calculation narrowly missed its check against measurements. r²SCAN gave 9 of 13 bindings within a factor of 1.5 (median error 18%), while H in Al, N in Fe, O in Ta and Ag in Al were 36 to 70% too weak. Differences between like cases had 13 of 16 signs right, but a median error of 53%, where 50% was allowed. That covers only the hosts Al, Fe, Ni, Cu, Ag, Ta and W. In a test with embedded-atom potentials, this cell bound a vacancy 16% more strongly in Al and 26% more strongly in Cu than a cell over twice as wide. In 5 DFT repeats, a line at least half as long again changed the binding by 0.015 eV (3%) on average. In 11 random cases, a search twice as wide and from another seed changed none by over 0.03 eV (3%). On nine bindings in Al, Cu, Mo and W, eight of them in smaller cells, r²SCAN in VASP differed by 0.012 eV (2%) on average, and by at most 0.035 eV (9%). On 27 in Al, Nb and Ta it differed by 0.029 eV (4%) on average, and most for Fe, whose moments differed too: by 0.12 eV (14%) in Ta, and by 0.23 eV in Nb, where our DFT code found no binding. In 58 tests of r²SCAN, PBEsol and RPBE on small cells, these settings gave forces within 0.5% of those at 600 eV with the default cores.", "binding_energy_eV": {"PBEsol": 1.73, "r²SCAN": 1.83, "RPBE": 1.75}, "agreement": "All find attraction. They span 0.10 eV, or 6% of their mean size.", "structures_in_PBEsol": {"about": "Of the main states. Atoms are given in Å from the guest, with z along the line, and at the core y normal to {111}. The crystal's nearest neighbours are 2.67 Å apart. An interstitial's clean site is the six nearest atoms of the clean cell. A Löwdin charge depends on its basis, and suits only a comparison of the two places.", "clean_core": {"atoms_unlike_the_crystal's_by_common_neighbour_analysis_in_4.63_ang_of_line": {"hcp": 10, "other": 8}}, "at_the_core": {"ang_from_the_core's_middle": 4.2, "side": "away from the extra half-plane (stretched)", "clean_site's_Voronoi_volume_percent_over_the_crystal's": 3.5, "nearest_atoms": "2 Rh at 1.84–1.86 Å", "host_atoms_that_moved_over_0.3_bonds": 0, "Lowdin_charge_e": 0.14, "moment_added_to_the_cell_muB": 0.0, "atoms": ["He 0.00 0.00 0.00", "Rh -1.21 -0.06 1.39", "Rh 0.99 -0.05 -1.57", "Rh -0.98 2.13 -0.58", "Rh 2.26 0.04 0.90", "Rh 1.27 -2.24 -0.01", "Rh -1.28 -2.26 -0.07", "Rh -2.48 -0.02 -1.11", "Rh 0.51 2.10 1.69", "Rh 1.94 2.21 -0.63", "Rh -0.01 -2.26 2.26", "Rh -0.02 -2.27 -2.35", "Rh 0.71 -0.01 3.29", "Rh -0.95 -0.02 -3.44", "Rh 0.52 2.13 -2.95", "Rh -2.45 2.14 1.80", "Rh 3.60 0.13 -1.45"]}, "in_the_perfect_crystal": {"nearest_atoms": "3 Rh at 1.78–1.80 Å", "host_atoms_that_moved_over_0.3_bonds": 0, "Lowdin_charge_e": 0.2, "moment_added_to_the_cell_muB": 0.0, "atoms": ["He 0.00 0.00 0.00", "Rh 0.87 -1.48 0.49", "Rh -0.63 0.98 1.35", "Rh 0.87 0.98 -1.23", "Rh -1.93 -1.34 0.46", "Rh -0.56 -1.34 -1.90", "Rh -1.93 0.90 -1.12", "Rh 2.14 0.88 1.22", "Rh -0.55 -1.32 2.78", "Rh 2.14 -1.32 -1.88", "Rh -0.55 3.08 -0.33", "Rh -0.55 -3.52 -0.33", "Rh -0.56 0.88 -3.42", "Rh -3.25 0.88 1.23", "Rh 0.80 0.88 3.54", "Rh 2.14 -1.31 2.78", "Rh 3.49 -1.31 0.45", "Rh 0.80 3.08 1.99", "Rh 3.49 0.88 -1.10", "Rh 2.14 3.08 -0.32", "Rh -3.23 -1.31 -1.86"]}}, "run_times": ["PBEsol relaxation of the host alone in the dipole's cell, with a search for lower electronic states, in our DFT code (744 atoms): 226 s on one H200.", "a search of a defect's sites and shapes, with the learned potential PET-MAD, 2 runs (288 to 744 atoms): 356 to 589 s each on 16 vCPUs (Intel Xeon).", "PBEsol relaxation of the defect in the dipole's cell, with a search for lower electronic states, in our DFT code, 2 runs (745 atoms): 216 to 246 s each on one H100.", "PBEsol single point of the host alone in the dipole's cell, on a finer mesh, in our DFT code (744 atoms): 194 s on one H200.", "PBEsol single point of the defect in the dipole's cell, on a finer mesh, in our DFT code, which lacked memory, which ended unfinished: 2 s on 32 vCPUs (AMD EPYC).", "PBEsol single point of the host alone in the dipole's cell, on a finer mesh, in our DFT code (744 atoms): 136 s on one H100.", "PBEsol single point of the defect in the dipole's cell, on a finer mesh, in our DFT code (745 atoms): 232 s on one H100.", "r²SCAN single point of the defect in the dipole's cell, with a search for lower electronic states, in our DFT code (745 atoms): 394 s on one H100.", "r²SCAN single point of the host alone in the dipole's cell, with a search for lower electronic states, in our DFT code (744 atoms): 344 s on one H200.", "RPBE single point of the defect in the dipole's cell, with a search for lower electronic states, in our DFT code (745 atoms): 207 s on one H100.", "RPBE single point of the host alone in the dipole's cell, with a search for lower electronic states, in our DFT code (744 atoms): 210 s on one H200.", "PBEsol relaxation of the host alone in the perfect supercell, with a search for lower electronic states, in our DFT code (288 atoms): 783 s on 16 vCPUs (AMD EPYC).", "PBEsol relaxation of the defect in the perfect supercell, with a search for lower electronic states, in our DFT code, 4 runs (289 atoms): 31 to 35 s each on one H100.", "PBEsol single point of the host alone in the perfect supercell, on a finer mesh, in our DFT code (288 atoms): 35 s on one H200.", "PBEsol single point of the defect in the perfect supercell, on a finer mesh, in our DFT code (289 atoms): 33 s on one H100.", "r²SCAN single point of the defect in the perfect supercell, with a search for lower electronic states, in our DFT code (289 atoms): 44 s on one H100.", "r²SCAN single point of the host alone in the perfect supercell, with a search for lower electronic states, in our DFT code (288 atoms): 1,391 s on 16 vCPUs (AMD EPYC).", "RPBE single point of the defect in the perfect supercell, with a search for lower electronic states, in our DFT code (289 atoms): 30 s on one H100.", "RPBE single point of the host alone in the perfect supercell, with a search for lower electronic states, in our DFT code (288 atoms): 789 s on 16 vCPUs (AMD EPYC)."]}